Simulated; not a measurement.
{"subject": "Diffusion of O as an interstitial along the coincidence interface of Si-terminated CoSi2(111) with bcc Ta(110)", "series": ["Interstitials diffusing along the coincidence interface of Si-terminated CoSi2(111) with bcc Ta(110), in which the moving element changes", "Diffusion of O as an interstitial along interfaces of CoSi2 (fluorite), in which the liner or cap changes"], "method": "Plane-wave PAW r²SCAN, at a cutoff of 540 eV, with no spin–orbit coupling, zero-point energy, tunnelling or entropy. The periodic cell has 184 sites and one defect, 9.9 Å from its images. Its size is fixed, as are the atoms at its second interface, 12.5 Å away through the CoSi2 and 9.2 Å on the other side. The perfect crystal's cell has 96 sites, and meshes that are about as dense. A learned potential proposed the defect's forms and the hops between them, some of several atoms at once, from 4.5 Å into the CoSi2, where heights are negative, to 1.0 Å beyond the interface. The guest wasn't tried on the sites of the Ta or inside that, where it may lie lower. An optimiser of ours then relaxed on r²SCAN's forces the forms that might be lowest, and the forms and saddles of the lowest routes, aiming at 0.03 eV/Å, on 4 k-points and with a Gaussian smearing of 0.25 eV. Those runs had no spin. Hops in which atoms pass from site to site in a ring round the cell, or that take an antisite about half its width from the rest of the defect, were left out. Each relaxed hop was traced from end to end, in steps that move no atom by more than about 1 Å, so a short one may have no points but its ends and its top. No frequencies were calculated. Each energy is a single point on 23 k-points, with a search for lower electronic states, extrapolated from a smearing of 0.15 eV. There the program solves a few k-points and interpolates to the rest, and the search's trials take a coarser mesh. The other methods are such single points on r²SCAN's deciding structures, on 23 k-points, scaled to their own volume of CoSi2: PBEsol (510 eV, lengths × 0.9993) and RPBE (510 eV, lengths × 1.0144). Lengths, charges and moments are r²SCAN's. A route is a chain of hops that carries O on without end, at least partly along the named direction, and its migration barrier is its highest point over that defect's lowest form. Each migration barrier counts from the lowest state in its own cell, so where the interface binds the mover it can have a higher one than the crystal and still carry more.", "known_errors": "In random cases without a gap, a second search, twice as hard and on another potential, changed the easiest direction's value by 0.03 eV on average (2% of the mean value), and by over 0.1 eV in 4 of 32, and the other direction's by 0.02 eV on average (1% of the mean value), and by over 0.1 eV in 3 of 32. In tests, mostly of metals' grain boundaries, a new search in a cell of about twice the area changed the easiest direction's value by 0.15 eV on average (8% of the mean value), and by over 0.1 eV in 7 of 12, and the other direction's by 0.13 eV on average (6% of the mean value), and by over 0.1 eV in 3 of 11. One ordered boundary or interface at 0 K isn't a real one, which is more disordered and has many routes. ", "lab_check": "This sort missed its lab check, of activation energies along wires' interfaces. Differences between liners or caps were off by 0.39 eV, or 128% of their measured size. Real liners and caps are often amorphous, and ours are crystals.", "clean_interface": {"method": "r²SCAN", "surface_cells_of_wire_and_partner": [5, 8], "angle_between_their_shortest_lattice_vectors_deg": 24.7, "wire_strain_percent": 0, "partner_principal_strains_percent": [0.5, -1.5], "wire_thickness_A": 12.5, "partner_thickness_A": 9.2, "wire_atoms_in_a_full_layer": 30, "wire_atoms_added_at_the_interface": 0, "wires_outer_layers": [{"atoms": 30, "spacing_from_the_partners_first_layer_A": 2.74}], "pairs_across_the_interface": {"Co-Ta": {"shortest_A": 2.75, "within_3.55_A": {"pairs_per_nm2": 21.3, "mean_A": 3.1}}, "Si-Ta": {"shortest_A": 2.46, "within_3.37_A": {"pairs_per_nm2": 26.2, "mean_A": 2.78}}}, "a_layer_of_the_wire": "It has 3 planes, over which its values are means. The outermost plane is 2.08 Å from the partner's first layer.", "work_of_separation_J_m2": 3.91, "work_of_parting_one_layer_within_the_wire_J_m2": 3.05, "found_by": "learned potentials' searches over translations and the number of the wire's formula units, with the lowest forms relaxed in r²SCAN. The orientation and termination were chosen, and the interface was kept sharp."}, "in_the_perfect_crystal": [{"defect": "O as an interstitial", "searched": {"PET-MAD": {"starts": 23, "forms": 3, "paths": 81}, "r²SCAN": {"forms": 1, "paths": 3, "further_tops_looked_at": 1}}, "forms": [{"form": "A", "O": {"neighbours_A": {"Si": [1.65, 1.65], "Co": [1.97, 1.98]}, "next_atom_beyond_those_A": 3.02, "Voronoi_volume_A3": 10.4, "Bader_charge_e": -1.7}, "over_the_lowest_form_eV": {"r²SCAN": 0.0}}], "main_hops": [{"hop": 1, "between_forms": ["A", "A"], "atoms_that_move_A": [["O", 1.88]], "O_at_the_top": {"neighbours_A": {"Si": [1.68, 2.01, 2.02], "Co": [1.84]}, "next_atom_beyond_those_A": 2.68, "Voronoi_volume_A3": 10.2, "Bader_charge_e": -1.59}, "top_over_its_two_ends_eV": {"r²SCAN": [1.15, 1.15]}, "top_over_the_lowest_form_eV": {"r²SCAN": 1.15}}], "lowest_route_in_any_direction": {"hops_in_a_repeat": 2, "repeat_A": 3.76, "highest_hop": 1, "migration_barrier_eV": {"r²SCAN": 1.15, "PBEsol": 0.89, "RPBE": 0.88}}}], "at_the_interface": [{"defect": "O as an interstitial", "searched": {"PET-MAD": {"starts": 170, "forms": 72, "paths": 107}, "r²SCAN": {"forms": 3, "paths": 3, "further_tops_looked_at": 2}}, "forms": [{"form": "A", "O": {"height_A": 1.26, "neighbours_A": {"Ta": [2.0, 2.04, 2.11, 2.21, 2.24]}, "next_atom_beyond_those_A": 2.93, "Voronoi_volume_A3": 11.3, "Bader_charge_e": -1.38}, "over_the_lowest_form_eV": {"r²SCAN": 0.0}}, {"form": "B", "O": {"height_A": 1.28, "neighbours_A": {"Ta": [1.99, 2.03, 2.11, 2.23, 2.27]}, "next_atom_beyond_those_A": 2.95, "Voronoi_volume_A3": 11.3, "Bader_charge_e": -1.38}, "over_the_lowest_form_eV": {"r²SCAN": 0.09}}, {"form": "C", "O": {"height_A": 1.34, "neighbours_A": {"Ta": [2.01, 2.02, 2.06, 2.25, 2.28]}, "next_atom_beyond_those_A": 2.99, "Voronoi_volume_A3": 11.1, "Bader_charge_e": -1.38}, "over_the_lowest_form_eV": {"r²SCAN": 0.4}}], "main_hops": [{"hop": 1, "between_forms": ["A", "B"], "atoms_that_move_A": [["O", 4.61]], "O_at_the_top": {"height_A": 2.73, "neighbours_A": {"Ta": [2.0, 2.02, 2.03, 2.04]}, "next_atom_beyond_those_A": 2.96, "Voronoi_volume_A3": 11.4, "Bader_charge_e": -1.38}, "top_over_its_two_ends_eV": {"r²SCAN": [1.03, 0.94]}, "top_over_the_lowest_form_eV": {"r²SCAN": 1.03}}, {"hop": 2, "between_forms": ["B", "C"], "atoms_that_move_A": [["O", 3.18]], "O_at_the_top": {"height_A": 2.14, "neighbours_A": {"Ta": [2.01, 2.04, 2.04, 2.11]}, "next_atom_beyond_those_A": 2.87, "Voronoi_volume_A3": 11.6, "Bader_charge_e": -1.38}, "top_over_its_two_ends_eV": {"r²SCAN": [1.02, 0.71]}, "top_over_the_lowest_form_eV": {"r²SCAN": 1.11}}, {"hop": 3, "between_forms": ["A", "C"], "atoms_that_move_A": [["O", 4.72]], "O_at_the_top": {"height_A": 2.79, "neighbours_A": {"Ta": [2.0, 2.02, 2.02, 2.03]}, "next_atom_beyond_those_A": 2.88, "Voronoi_volume_A3": 11.4, "Bader_charge_e": -1.38}, "top_over_its_two_ends_eV": {"r²SCAN": [1.14, 0.75]}, "top_over_the_lowest_form_eV": {"r²SCAN": 1.14}}], "lowest_route_along_[-101]": {"hops_in_a_repeat": 3, "repeat_A": {"[-101]": 7.52, "[1-21]": 6.51}, "highest_hop": 3, "migration_barrier_eV": {"r²SCAN": 1.14, "PBEsol": 1.13, "RPBE": 1.01}}, "lowest_route_along_[1-21]": {"hops_in_a_repeat": 3, "repeat_A": {"[-101]": 7.52, "[1-21]": 6.51}, "highest_hop": 3, "migration_barrier_eV": {"r²SCAN": 1.14, "PBEsol": 1.13, "RPBE": 1.01}}}], "result": {"in the perfect crystal": {"migration_barrier_eV": {"r²SCAN": 1.15, "PBEsol": 0.89, "RPBE": 0.88}}, "along [-101]": {"migration_barrier_eV": {"r²SCAN": 1.14, "PBEsol": 1.13, "RPBE": 1.01}}, "along [1-21]": {"migration_barrier_eV": {"r²SCAN": 1.14, "PBEsol": 1.13, "RPBE": 1.01}}, "segregation_energy_eV_negative_if_bound": {"r²SCAN": -2.86, "PBEsol": -2.86, "RPBE": -2.6}, "easiest_top_over_the_lowest_state_in_the_perfect_crystal_eV": {"r²SCAN": -1.72, "PBEsol": -1.73, "RPBE": -1.59}, "easiest_direction_less_the_perfect_crystal_eV": {"r²SCAN": -0.01, "PBEsol": 0.24, "RPBE": 0.13}, "agreement": "In PBEsol and RPBE the migration barrier is higher along the interface. In r²SCAN the difference is within 0.05 eV of zero. They span 0.25 eV, or 104% of the largest.", "with_the_segregation_energy_counted": {"about": "That difference plus the segregation energy is the change in the activation energy of the flux that this defect carries, while it's dilute and in equilibrium with the perfect crystal. A strongly bound one soon fills its sites, and then gains less. Another defect may carry more.", "easiest_direction_less_the_perfect_crystal_eV": {"r²SCAN": -2.87, "PBEsol": -2.62, "RPBE": -2.47}, "agreement": "The methods agree on the sign. In r²SCAN, PBEsol and RPBE that flux has a lower activation energy along the interface. They span 0.40 eV, or 14% of the largest."}, "log10_rates": {"about": "The common logarithm of (kT/h) exp(−E/kT), per second, with that migration barrier as E. The prefactor is assumed, and entropies and correlation are left out, so it may be off by a few powers of ten. It's for a defect that is already there.", "at_100_C": {"easiest direction": {"r²SCAN": -2.5, "PBEsol": -2.4, "RPBE": -0.8, "spread": 1.7}, "perfect crystal": {"r²SCAN": -2.6, "PBEsol": 0.9, "RPBE": 1.0, "spread": 3.6}}, "at_400_C": {"easiest direction": {"r²SCAN": 4.6, "PBEsol": 4.7, "RPBE": 5.6, "spread": 1.0}, "perfect crystal": {"r²SCAN": 4.5, "PBEsol": 6.5, "RPBE": 6.6, "spread": 2.1}}}}, "structures": {"of": "O as an interstitial, at the interface, relaxed in r²SCAN", "cell_A": [[-7.5171, 6.51, 0.0], [-11.2757, -6.51, 0.0], [-0.9638, 0.3663, 21.6601]], "interface_at_z_A": 10.83, "symbols": "Si Si Si Si Si Co Co Co Co Co Si Si Si Si Si Ta Ta Ta Ta Ta Ta Ta Ta Si Si Si Si Si Co Co Co Co Co Si Si Si Si Si Ta Ta Ta Ta Ta Ta Ta Ta Si Si Si Si Si Co Co Co Co Co Si Si Si Si Si Si Si Si Si Si Co Co Co Co Co Si Si Si Si Si Si Si Si Si Si Co Co Co Co Co Si Si Si Si Si Ta Ta Ta Ta Ta Ta Ta Ta Ta Ta Ta Ta Ta Ta Ta Ta Ta Ta Ta Ta Ta Ta Ta Ta Si Si Si Si Si Co Co Co Co Co Si Si Si Si Si Si Si Si Si Si Co Co Co Co Co Si Si Si Si Si Si Si Si Si Si Co Co Co Co Co Si Si Si Si Si Ta Ta Ta Ta Ta Ta Ta Ta Ta Ta Ta Ta Ta Ta Ta Ta Ta Ta Ta Ta Ta Ta Ta Ta O", "lowest_form_A": [[-7.97, 1.09, 20.92], [-9.78, 4.45, 20.94], [-4.09, 1.45, 21.07], [-5.64, 4.23, 21.1], [-5.9, -2.24, 20.91], [-8.58, -0.28, 0.44], [-11.56, 3.22, 21.52], [-5.88, 0.07, 21.33], [-7.77, 3.37, 21.39], [-2.26, 0.11, 21.43], [-8.7, 1.96, 0.83], [-3.13, -1.37, 0.68], [-5.03, 1.87, 0.8], [-6.89, 5.12, 0.7], [-6.68, -1.42, 0.64], [-8.97, 5.89, 18.9], [-4.03, 0.5, 18.8], [-11.76, 4.23, 18.9], [-6.56, 1.83, 18.96], [-6.92, -0.99, 18.93], [-9.18, 2.94, 18.95], [-9.56, 0.11, 18.99], [-6.44, 4.7, 18.82], [-2.33, 4.35, 20.92], [-4.14, 7.7, 20.94], [1.55, 4.7, 21.07], [0.0, 7.49, 21.1], [-0.26, 1.02, 20.91], [-2.95, 2.98, 0.44], [-5.92, 6.47, 21.52], [-0.24, 3.32, 21.33], [-2.13, 6.62, 21.39], [3.38, 3.36, 21.43], [-3.06, 5.22, 0.83], [2.51, 1.88, 0.68], [0.61, 5.12, 0.8], [-1.25, 8.37, 0.7], [-1.04, 1.84, 0.64], [-3.33, 9.15, 18.9], [1.61, 3.76, 18.8], [-6.12, 7.49, 18.9], [-0.92, 5.08, 18.96], [-1.29, 2.26, 18.93], [-3.55, 6.2, 18.95], [-3.92, 3.37, 18.99], [-0.8, 7.95, 18.82], [-5.03, -0.23, 2.18], [-6.94, 3.02, 2.23], [-1.31, -0.24, 2.17], [-8.95, -0.18, 2.57], [-10.7, 3.0, 2.22], [-6.98, -1.27, 2.86], [-8.84, 2.0, 3.09], [-3.2, -1.32, 2.95], [-5.13, 1.91, 3.06], [-6.96, 5.19, 2.95], [-6.98, 0.87, 3.83], [-8.84, 4.15, 3.81], [-3.19, 0.83, 3.77], [-5.12, 4.14, 3.86], [-5.1, -2.4, 3.72], [-3.2, -1.32, 5.28], [-5.12, 1.96, 5.35], [-6.97, 5.17, 5.28], [-6.96, -1.29, 5.21], [-8.88, 1.97, 5.37], [-5.13, -2.42, 6.01], [-7.01, 0.86, 6.12], [-8.84, 4.14, 6.12], [-3.18, 0.9, 6.06], [-5.1, 4.13, 6.17], [-5.08, -0.23, 6.65], [-6.98, 3.03, 6.92], [-1.35, -0.21, 6.86], [-8.88, -0.22, 6.9], [-10.76, 3.05, 6.81], [-8.84, 4.15, 8.38], [-3.24, 0.92, 8.34], [-5.15, 4.16, 8.43], [-5.21, -2.49, 8.32], [-7.1, 0.87, 8.37], [-10.76, 3.09, 9.09], [-5.19, -0.31, 8.83], [-6.94, 3.0, 9.35], [-1.38, -0.17, 9.32], [-8.92, -0.21, 9.38], [-3.36, -1.21, 9.54], [-5.15, 1.62, 9.78], [-6.97, 5.19, 9.83], [-6.89, -1.21, 9.88], [-8.97, 2.07, 9.83], [-13.58, 3.29, 11.86], [-2.67, 1.42, 11.82], [-10.05, 5.2, 11.88], [-5.21, 2.64, 12.0], [-5.29, -0.29, 11.84], [-7.74, 3.73, 11.87], [-7.96, 0.9, 11.84], [-10.66, 2.35, 11.89], [-11.8, 4.25, 14.2], [-6.91, -1.06, 14.22], [-8.92, 5.89, 14.24], [-9.45, 0.2, 14.24], [-4.02, 0.58, 14.23], [-6.38, 4.61, 14.25], [-6.63, 1.76, 14.24], [-9.2, 3.02, 14.24], [-10.37, 5.06, 16.55], [-5.47, -0.26, 16.53], [-13.21, 3.43, 16.56], [-8.04, 0.97, 16.59], [-2.62, 1.4, 16.56], [-10.62, 2.22, 16.56], [-5.23, 2.59, 16.58], [-7.81, 3.81, 16.56], [0.61, 3.01, 2.18], [-1.3, 6.28, 2.23], [4.33, 3.01, 2.17], [-3.3, 3.08, 2.57], [-5.04, 6.24, 2.22], [-1.34, 1.99, 2.87], [-3.18, 5.25, 3.12], [2.45, 1.92, 2.94], [0.49, 5.15, 3.06], [-1.33, 8.45, 2.96], [-1.34, 4.11, 3.91], [-3.19, 7.4, 3.82], [2.46, 4.08, 3.75], [0.51, 7.39, 3.84], [0.55, 0.85, 3.7], [2.48, 1.91, 5.24], [0.53, 5.21, 5.34], [-1.35, 8.43, 5.29], [-1.33, 1.92, 5.22], [-3.2, 5.2, 5.41], [0.54, 0.82, 5.97], [-1.32, 4.05, 6.26], [-3.2, 7.38, 6.15], [2.49, 4.14, 6.03], [0.52, 7.36, 6.13], [0.66, 2.98, 6.53], [-1.34, 6.29, 6.93], [4.28, 3.03, 6.89], [-3.28, 3.03, 6.94], [-5.12, 6.32, 6.9], [-3.26, 7.44, 8.41], [2.4, 4.17, 8.29], [0.52, 7.37, 8.4], [0.44, 0.86, 8.25], [-1.63, 4.21, 8.48], [-5.21, 6.47, 9.28], [0.29, 3.12, 8.64], [-1.36, 6.3, 9.33], [4.14, 3.01, 9.41], [-3.39, 3.08, 9.46], [1.97, 2.2, 9.69], [0.51, 5.0, 9.69], [-1.27, 8.49, 9.85], [-1.26, 2.08, 9.83], [-3.36, 5.39, 9.85], [-7.53, 6.76, 11.78], [2.83, 4.65, 11.78], [-4.76, 8.21, 11.96], [0.4, 6.02, 11.93], [0.27, 3.11, 11.78], [-2.19, 7.01, 11.85], [-2.35, 4.18, 11.86], [-5.0, 5.4, 11.87], [-6.18, 7.48, 14.24], [-1.2, 2.23, 14.21], [-3.39, 9.11, 14.29], [-3.78, 3.42, 14.28], [1.56, 3.85, 14.22], [-0.78, 7.89, 14.25], [-1.0, 5.06, 14.24], [-3.59, 6.24, 14.26], [-4.76, 8.3, 16.55], [0.16, 3.02, 16.53], [-7.55, 6.69, 16.55], [-2.4, 4.23, 16.6], [3.0, 4.65, 16.56], [-4.98, 5.45, 16.57], [0.41, 5.88, 16.56], [-2.18, 7.07, 16.57], [-0.56, 10.75, 12.09]], "top_of_the_easiest_route_A": [[-7.97, 1.09, 20.92], [-9.78, 4.45, 20.94], [-4.09, 1.45, 21.07], [-5.64, 4.23, 21.1], [-5.9, -2.24, 20.91], [-8.58, -0.28, 0.44], [-11.56, 3.22, 21.52], [-5.88, 0.07, 21.33], [-7.77, 3.37, 21.39], [-2.26, 0.11, 21.43], [-8.7, 1.96, 0.83], [-3.13, -1.37, 0.68], [-5.03, 1.87, 0.8], [-6.89, 5.12, 0.7], [-6.68, -1.42, 0.64], [-8.97, 5.89, 18.9], [-4.03, 0.5, 18.8], [-11.76, 4.23, 18.9], [-6.56, 1.83, 18.96], [-6.92, -0.99, 18.93], [-9.18, 2.94, 18.95], [-9.56, 0.11, 18.99], [-6.44, 4.7, 18.82], [-2.33, 4.35, 20.92], [-4.14, 7.7, 20.94], [1.55, 4.7, 21.07], [0.0, 7.49, 21.1], [-0.26, 1.02, 20.91], [-2.95, 2.98, 0.44], [-5.92, 6.47, 21.52], [-0.24, 3.32, 21.33], [-2.13, 6.62, 21.39], [3.38, 3.36, 21.43], [-3.06, 5.22, 0.83], [2.51, 1.88, 0.68], [0.61, 5.12, 0.8], [-1.25, 8.37, 0.7], [-1.04, 1.84, 0.64], [-3.33, 9.15, 18.9], [1.61, 3.76, 18.8], [-6.12, 7.49, 18.9], [-0.92, 5.08, 18.96], [-1.29, 2.26, 18.93], [-3.55, 6.2, 18.95], [-3.92, 3.37, 18.99], [-0.8, 7.95, 18.82], [-5.04, -0.23, 2.18], [-6.94, 3.03, 2.23], [-1.31, -0.24, 2.17], [-8.95, -0.18, 2.57], [-10.69, 3.0, 2.22], [-6.98, -1.26, 2.86], [-8.83, 2.0, 3.11], [-3.19, -1.32, 2.94], [-5.14, 1.91, 3.06], [-6.97, 5.19, 2.96], [-6.98, 0.87, 3.88], [-8.84, 4.15, 3.81], [-3.19, 0.84, 3.76], [-5.13, 4.15, 3.85], [-5.1, -2.4, 3.7], [-3.18, -1.33, 5.25], [-5.12, 1.98, 5.35], [-6.99, 5.18, 5.28], [-6.97, -1.3, 5.2], [-8.86, 1.96, 5.4], [-5.12, -2.43, 5.98], [-6.97, 0.82, 6.22], [-8.85, 4.14, 6.14], [-3.16, 0.91, 6.04], [-5.11, 4.14, 6.16], [-5.0, -0.26, 6.54], [-6.99, 3.05, 6.92], [-1.37, -0.21, 6.87], [-8.91, -0.21, 6.91], [-10.77, 3.07, 6.86], [-8.92, 4.21, 8.4], [-3.27, 0.95, 8.31], [-5.17, 4.19, 8.42], [-5.24, -2.4, 8.26], [-7.24, 0.96, 8.44], [-10.85, 3.2, 9.23], [-5.33, -0.18, 8.68], [-7.0, 3.07, 9.31], [-1.49, -0.19, 9.37], [-9.02, -0.15, 9.41], [-3.6, -1.07, 9.65], [-5.18, 1.73, 9.7], [-7.0, 5.24, 9.82], [-6.93, -1.16, 9.84], [-8.98, 2.15, 9.82], [-13.27, 3.5, 11.81], [-2.7, 1.37, 11.8], [-10.34, 5.01, 11.95], [-5.23, 2.7, 11.95], [-5.32, -0.19, 11.75], [-7.81, 3.81, 11.85], [-7.88, 0.91, 11.77], [-10.72, 2.26, 11.72], [-11.86, 4.31, 14.22], [-6.82, -1.06, 14.18], [-8.95, 5.94, 14.22], [-9.35, 0.06, 14.31], [-4.03, 0.6, 14.2], [-6.39, 4.65, 14.23], [-6.62, 1.8, 14.21], [-9.1, 3.13, 14.26], [-10.37, 5.06, 16.53], [-5.46, -0.25, 16.52], [-13.21, 3.41, 16.53], [-8.04, 0.99, 16.6], [-2.63, 1.39, 16.55], [-10.61, 2.21, 16.64], [-5.22, 2.6, 16.57], [-7.78, 3.84, 16.59], [0.6, 3.02, 2.18], [-1.3, 6.28, 2.23], [4.32, 3.02, 2.17], [-3.31, 3.08, 2.57], [-5.05, 6.25, 2.22], [-1.34, 2.0, 2.86], [-3.19, 5.25, 3.12], [2.44, 1.93, 2.94], [0.49, 5.16, 3.06], [-1.33, 8.45, 2.96], [-1.34, 4.12, 3.89], [-3.2, 7.41, 3.82], [2.45, 4.09, 3.75], [0.51, 7.4, 3.85], [0.54, 0.86, 3.7], [2.46, 1.92, 5.24], [0.52, 5.23, 5.34], [-1.35, 8.43, 5.28], [-1.33, 1.95, 5.21], [-3.21, 5.22, 5.4], [0.52, 0.82, 5.98], [-1.33, 4.07, 6.24], [-3.22, 7.39, 6.14], [2.47, 4.16, 6.03], [0.52, 7.39, 6.15], [0.64, 2.99, 6.53], [-1.36, 6.31, 6.93], [4.27, 3.05, 6.87], [-3.27, 3.05, 6.92], [-5.14, 6.33, 6.88], [-3.3, 7.47, 8.4], [2.36, 4.21, 8.3], [0.46, 7.43, 8.42], [0.4, 0.85, 8.27], [-1.63, 4.24, 8.46], [-5.23, 6.48, 9.25], [0.27, 3.1, 8.65], [-1.38, 6.34, 9.31], [4.13, 3.08, 9.38], [-3.39, 3.11, 9.43], [2.0, 2.21, 9.65], [0.45, 5.0, 9.68], [-1.4, 8.51, 9.8], [-1.3, 2.09, 9.83], [-3.37, 5.42, 9.85], [-7.6, 6.77, 11.8], [2.93, 4.64, 11.82], [-4.72, 8.27, 11.93], [0.39, 5.91, 11.94], [0.28, 3.09, 11.76], [-2.19, 7.06, 11.86], [-2.35, 4.18, 11.83], [-5.02, 5.48, 11.85], [-6.17, 7.49, 14.2], [-1.23, 2.21, 14.18], [-3.39, 9.15, 14.22], [-3.79, 3.43, 14.24], [1.58, 3.8, 14.21], [-0.95, 7.84, 14.28], [-1.01, 5.03, 14.22], [-3.59, 6.26, 14.24], [-4.76, 8.31, 16.55], [0.16, 3.01, 16.54], [-7.56, 6.7, 16.54], [-2.41, 4.22, 16.6], [3.02, 4.66, 16.54], [-4.99, 5.46, 16.56], [0.41, 5.86, 16.58], [-2.23, 7.03, 16.61], [0.91, 8.19, 13.62]]}, "run_times": ["search for forms and paths on the learned potential PET-MAD, 2 runs (97 to 185 atoms): 44 to 3,270 s each on 16 vCPUs (Intel Xeon).", "r²SCAN relaxations of forms, paths and saddles in the DFT code, 10 runs (185 atoms): 530 to 4,525 s each on 16 vCPUs (AMD EPYC, AMD EPYC 9755, Intel Xeon, Intel Xeon 6975P-C).", "search for forms and paths on the learned potential PET-MAD, 13 runs (97 to 185 atoms): 3 to 1,362 s each on 8 vCPUs (AMD EPYC, Intel Xeon).", "r²SCAN single point, with a search for lower electronic states, in the DFT code, 7 runs (184 to 185 atoms): 64 to 84 s each on one H100.", "PBEsol stresses of the perfect crystal, for its lattice, in the DFT code (3 atoms): 6 s on 16 vCPUs (AMD EPYC).", "PBEsol single point, with a search for lower electronic states, in the DFT code, 3 runs (185 atoms): 37 to 46 s each on one H100.", "RPBE stresses of the perfect crystal, for its lattice, in the DFT code (3 atoms): 6 s on 16 vCPUs (AMD EPYC).", "RPBE single point, with a search for lower electronic states, in the DFT code, 3 runs (185 atoms): 38 to 41 s each on one H100.", "PBEsol single point, with a search for lower electronic states, in the DFT code (184 atoms): 1,222 s on 16 vCPUs (Intel Xeon 6975P-C).", "RPBE single point, with a search for lower electronic states, in the DFT code (184 atoms): 1,217 s on 16 vCPUs (Intel Xeon).", "r²SCAN relaxations of forms, paths and saddles in the DFT code, 8 runs (97 atoms): 305 to 2,938 s each on 8 vCPUs (AMD EPYC, Intel Xeon).", "r²SCAN relaxations of forms, paths and saddles in the DFT code (97 atoms): 1,607 s on 32 vCPUs (Intel Xeon).", "r²SCAN single point, with a search for lower electronic states, in the DFT code, 3 runs (96 to 97 atoms): 495 to 1,584 s each on 8 vCPUs (AMD EPYC, Intel Xeon).", "PBEsol single point, with a search for lower electronic states, in the DFT code, 3 runs (96 to 97 atoms): 276 to 330 s each on 8 vCPUs (AMD EPYC, Intel Xeon).", "RPBE single point, with a search for lower electronic states, in the DFT code, 3 runs (96 to 97 atoms): 205 to 306 s each on 8 vCPUs (AMD EPYC, Intel Xeon)."]}